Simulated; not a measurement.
{"material": "I-42m Zr₃GeO₈(001) on P4₂/mnm Bi₂MgO₆(100)", "family": "junctions of semiconductors and insulators", "design": {"substrate": "Bi2MgO6", "film": "Zr3GeO8", "fit": 1}, "method": "One abrupt interface between two stoichiometric slabs in vacuum, at 0 K, with the film strained to the substrate. Indices are on the axes of each space group's standard setting. Each crystal was relaxed beforehand in r²SCAN+rVV10 in VASP. The learned potential PET-MAD ranked its faces and endings, and with D3 chose the arrangement, and but for magnetic metals and some other magnets set the film's thinning and inner displacements and each slab's far face, which DFT holds as they are. r²SCAN+rVV10 in our DFT code (PAW, 480 eV, dipole correction) relaxed up to 6 Å on each side of the interface, and the same atoms of each slab alone, for up to three pairs of endings. The values are those of the pair with the highest work of separation less the cost of its two cuts, which is the potential's less what the bare slabs gain in DFT. Band edges are those of the unstrained bulk crystals in HSE06, plus any spin–orbit shift from r²SCAN in VASP, lined up by the atoms' potentials in each slab's middle, and followed to the interface along any field there.", "check_against_measurements": {"summary": "The valence offsets were compared with published measurements on 103 pairs, whatever face was measured, and the conduction offsets on 40, many of them derived from measured gaps. They were 0.91 and 0.93 eV off (root mean square). Half of the valence offsets were within 0.38 eV, but 19 missed by over 1 eV, and the worst by 3.9 eV. Sorted afterwards, those with a face that is said to be made neutral by a partly filled plane, or with a warning of a field, did no better than predicting no change, and those with a gap of over 6 eV were about 1.2 eV off. The work and the dipole are unchecked. About a fifth of the library was added after this comparison: most of its magnets, ordered alloys and semimetals, every crystal of over 24 atoms, and those with Pr, Nd or a noble gas.", "properties": {"valence offset": {"bar": "missed, with a mean error in a change of 0.92 eV, against a bar of 0.35 and 1.76 for predicting no change", "least_change_taken_as_resolved": "0.95 eV"}, "conduction offset": {"bar": "missed, with a mean error in a change of 0.70 eV, against a bar of 0.35 and 1.42 for predicting no change", "least_change_taken_as_resolved": "0.95 eV"}}}, "known_limit": "Our DFT code often warns that a k-mesh, which is shifted off Γ, lacks the crystal's symmetry. For 107 bulk crystals with that warning, the HSE06 gaps were within 0.1 eV of VASP's. Its effect on the slabs is untested.", "warnings": ["Spin–orbit coupling may close or invert Bi₂MgO₆'s gap, which these edges don't allow for, so they may be out by a few tenths of an eV.", "Nothing tests how far the two crystals would react in time, or whether this interface could be grown. Other faces, endings or oxygen contents can give very different values."], "caution": "Some of these results are doubtful; see the notes after them.", "substrate": {"formula": "Bi2MgO6", "space_group": "P4_2/mnm", "lattice_lengths_A": [4.826, 4.826, 9.764], "face": "(100)", "cells_in_the_ending": 1, "outer_planes_before_relaxing": "O, O₂ at 0.5 Å, Bi₂Mg at 1.5 Å, O₃ at 2.4 Å (the cut goes through a plane of O₃, and leaves it partly filled, with O)", "on_the_relaxed_bare_face": "each element's outermost atom lies at a depth of 0.0 Å for O, 1.4 Å for Bi and 1.9 Å for Mg", "hse06_gap_eV": 1.07, "r2scan_rvv10_gap_without_spin_orbit_coupling_eV": 0.1, "spin_orbit_coupling_included": true, "bare_ionisation_energy_eV": 7.76, "bare_electron_affinity_eV": 6.69}, "film": {"formula": "Zr3GeO8", "space_group": "I-42m", "lattice_lengths_A": [5.009, 5.009, 10.454], "face": "(001)", "cells_in_the_ending": 1, "outer_planes_before_relaxing": "O₂, Zr₂ at 1.0 Å, O₂ at 1.9 Å, O₂ at 2.6 Å", "on_the_relaxed_bare_face": "each element's outermost atom lies at a depth of 0.0 Å for O, 1.0 Å for Zr and 3.7 Å for Ge", "note": "The lattice lengths are the unstrained crystal's, and the bare levels the strained film's.", "hse06_gap_eV": 5.72, "r2scan_rvv10_gap_without_spin_orbit_coupling_eV": 4.58, "spin_orbit_coupling_included": true, "bare_ionisation_energy_eV": 8.84, "bare_electron_affinity_eV": 3.13}, "fit": "2 cells of Zr₃GeO₈(001) on 1 of Bi₂MgO₆(100), with [010] along [010], in 47.1 Å² and 186 atoms; the film is strained by −2.5% and −3.6% in the plane and +2.5% along its normal", "values": {"valence_offset_eV": 0.22, "conduction_offset_eV": 4.87, "work_of_separation_J_per_m2": 1.49, "shortest_distance_across_A": 2.11, "interface_dipole_eV": 1.3, "alignment": "staggered (type II), with the lower conduction edge in Bi₂MgO₆ and the higher valence edge in Zr₃GeO₈"}, "standard_errors": {"valence_offset_eV": 0.2, "conduction_offset_eV": 0.2, "interface_dipole_eV": 0.2}, "definitions": {"valence_offset_eV": "The film's valence edge less the substrate's.", "conduction_offset_eV": "The film's conduction edge less the substrate's.", "work_of_separation_J_per_m2": "The energy to part the interface into two relaxed slabs, with the film still strained.", "shortest_distance_across_A": "The shortest distance between an atom of the substrate and one of the film.", "interface_dipole_eV": "How far joining raises the film's levels against the substrate's, from where a common vacuum level puts them.", "standard_errors": "Rough allowances for tied endings, a field in a slab, charge in r²SCAN's bands or a semimetal's gap on the k-mesh. They aren't statistical, and leave out the method's own error."}, "search": ["the learned potential PET-MAD, with D3's dispersion, relaxed 48 placings of 4 pairs of endings, and has a work of separation of 2.28 J/m² for this one", "Bi₂MgO₆ ends, before relaxing and in one cell of its face, in O, O₂ at 0.5 Å, Bi₂Mg at 1.5 Å, O₃ at 2.4 Å (the cut goes through a plane of O₃, and leaves it partly filled, with O)", "Zr₃GeO₈ ends, before relaxing and in one cell of its face, in O₂, Zr₂ at 1.0 Å, O₂ at 1.9 Å, O₂ at 2.6 Å"], "other_endings": ["in the same DFT with Zr₃GeO₈ ending in O₂, ZrGe at 0.9 Å, O₂ at 1.9 Å, O₂ at 2.6 Å, which ranks 0.12 J/m² behind: valence offset +0.42 eV, conduction offset +5.07 eV, dipole +1.33 eV and work of separation 1.37 J/m², with a bare ionisation energy of 8.67 eV for Zr₃GeO₈ and Ge–O nearest across (its joined cell's furthest atom, of O, moved 1.43 Å; less sure, for a field in a slab, charge in r²SCAN's own bands and a rearranged joined cell)", "in the same DFT with Bi₂MgO₆ ending in O₃, Bi₂Mg at 1.0 Å, O₃ at 1.9 Å, O₃ at 2.4 Å and Zr₃GeO₈ ending in O₂, ZrGe at 0.9 Å, O₂ at 1.9 Å, O₂ at 2.6 Å, which ranks 1.29 J/m² behind: valence offset −0.24 eV, conduction offset +4.41 eV, dipole −0.53 eV and work of separation 1.06 J/m², with a bare ionisation energy of 8.96 eV for Bi₂MgO₆, a bare ionisation energy of 8.67 eV for Zr₃GeO₈ and Zr–O nearest across (its joined cell's furthest atom, of O, moved 1.54 Å; less sure, for a rearranged joined cell)"], "bonding": "shortest distance across 2.11 Å (O–Mg, the film's atom first); contacts within 1.17 times their covalent radii and 0.7 Å of both atoms' shortest: O–Mg 4.2 per nm² at 2.11–2.36 Å, Zr–O 10.6 per nm² at 2.15–2.49 Å, O–Bi 6.4 per nm² at 2.18–2.42 Å", "structure": {"cell_A": [[4.826, 0.0, 0.0], [0.0, 9.764, 0.0], [0.0, 0.0, 60.48]], "symbols": "O O O Bi Bi Mg O O O O O O Bi Bi Mg O O O O O O Bi Bi Mg O O O O O O Bi Bi Mg O O O O O O Bi Bi Mg O O O O O O Bi Bi Mg O O O O O O Bi Bi Mg O O O O O O Bi Bi Mg O O O O O O Bi Bi Mg O O O O O O Bi Bi Mg O O O O O Zr Ge O O O O Zr Zr O O O O Zr Ge O O O O Zr Zr O O O O Zr Ge O O O O Zr Zr O O O O Zr Ge O O O O Zr Zr O O O O Zr Ge O O O O Zr Zr O O O O Zr Ge O O O O Zr Zr O O O O Zr Ge O O O O Zr Zr O O O O Zr Ge O O O O Zr Zr O O", "substrate_atoms": 90, "positions_from_the_learned_potential_A": [[0.42, 8.37, 7.34], [4.3, 9.17, 7.7], [2.98, 6.19, 7.9], [2.46, 1.63, 8.89], [2.43, 7.95, 8.76], [2.33, 4.99, 9.3], [1.44, 3.27, 9.68], [1.4, 6.55, 9.95], [1.54, 9.76, 9.76], [3.93, 4.83, 10.39], [3.86, 8.11, 10.36], [3.96, 1.64, 10.33], [4.79, 6.55, 11.4], [0.04, 3.24, 11.38], [0.01, 9.74, 11.28], [0.98, 1.6, 12.2], [0.89, 8.17, 12.31], [1.0, 4.88, 12.25], [3.35, 0.0, 12.78], [3.3, 6.48, 12.83], [3.34, 3.26, 12.81], [2.41, 1.63, 13.77], [2.41, 8.14, 13.77], [2.41, 4.88, 13.77], [1.49, 3.27, 14.7], [1.49, 6.49, 14.7], [1.46, 0.0, 14.73], [3.87, 4.88, 15.23], [3.9, 8.15, 15.26], [3.9, 1.61, 15.26], [0.0, 6.51, 16.19], [0.0, 3.25, 16.19], [0.0, 0.0, 16.19], [0.93, 1.61, 17.11], [0.93, 8.15, 17.11], [0.95, 4.88, 17.14], [3.37, 0.0, 17.65], [3.34, 6.49, 17.67], [3.34, 3.27, 17.67], [2.41, 1.63, 18.6], [2.41, 8.14, 18.6], [2.41, 4.88, 18.6], [1.49, 3.27, 19.53], [1.49, 6.49, 19.53], [1.46, 0.0, 19.56], [3.87, 4.88, 20.06], [3.9, 8.15, 20.09], [3.9, 1.61, 20.09], [0.0, 6.51, 21.01], [0.0, 3.25, 21.01], [0.0, 0.0, 21.01], [0.93, 1.61, 21.94], [0.93, 8.15, 21.94], [0.95, 4.88, 21.97], [3.37, 0.0, 22.47], [3.34, 6.49, 22.5], [3.34, 3.27, 22.5], [2.41, 1.63, 23.43], [2.41, 8.14, 23.43], [2.41, 4.88, 23.43], [1.49, 3.27, 24.35], [1.49, 6.49, 24.35], [1.46, 0.0, 24.38], [3.87, 4.88, 24.88], [3.9, 8.15, 24.91], [3.9, 1.61, 24.91], [0.0, 6.51, 25.84], [0.0, 3.25, 25.84], [0.0, 0.0, 25.84], [0.92, 1.62, 26.8], [0.92, 8.14, 26.76], [0.94, 4.9, 26.82], [3.38, 9.76, 27.32], [3.4, 6.51, 27.41], [3.31, 3.28, 27.31], [2.41, 1.65, 28.27], [2.41, 8.15, 28.21], [2.43, 4.9, 28.29], [1.54, 3.32, 29.23], [1.54, 6.59, 29.3], [1.46, 9.71, 29.17], [4.04, 4.85, 29.69], [3.82, 8.21, 29.9], [3.98, 1.6, 29.62], [4.7, 6.55, 30.63], [0.09, 3.11, 30.72], [0.01, 0.05, 30.6], [1.23, 1.43, 31.31], [1.01, 5.5, 31.88], [3.28, 3.49, 31.93], [3.07, 8.25, 53.14], [0.83, 0.79, 53.14], [4.36, 2.07, 52.16], [1.94, 9.4, 52.38], [3.0, 0.67, 51.39], [0.89, 8.37, 51.39], [0.49, 1.13, 50.47], [3.4, 7.9, 50.47], [4.36, 9.4, 49.56], [1.95, 2.07, 49.5], [2.91, 0.58, 48.56], [0.98, 8.44, 48.56], [0.58, 1.04, 47.8], [3.3, 7.98, 47.8], [1.95, 9.39, 46.84], [4.36, 2.07, 46.84], [0.58, 7.99, 45.89], [3.31, 1.04, 45.89], [2.91, 8.44, 45.14], [0.98, 0.59, 45.14], [1.95, 2.07, 44.19], [4.36, 9.4, 44.14], [0.49, 7.9, 43.19], [3.39, 1.11, 43.18], [3.0, 8.36, 42.44], [0.89, 0.66, 42.44], [4.36, 2.07, 41.48], [1.95, 9.4, 41.48], [3.0, 0.67, 40.53], [0.89, 8.36, 40.53], [0.5, 1.12, 39.79], [3.39, 7.91, 39.79], [4.36, 9.4, 38.83], [1.95, 2.07, 38.78], [2.95, 0.6, 37.81], [1.01, 8.48, 37.83], [0.65, 1.1, 37.05], [3.32, 8.01, 37.06], [2.0, 9.45, 36.09], [4.36, 2.12, 36.15], [0.56, 8.05, 35.19], [3.5, 0.96, 35.15], [2.88, 8.42, 34.38], [1.15, 0.74, 34.37], [2.27, 1.96, 33.06], [4.5, 9.37, 33.65], [0.71, 8.25, 32.21], [3.58, 0.6, 32.24], [3.07, 3.37, 53.14], [0.83, 5.67, 53.14], [4.36, 6.96, 52.16], [1.94, 4.52, 52.38], [3.0, 5.55, 51.39], [0.89, 3.49, 51.39], [0.49, 6.01, 50.47], [3.4, 3.02, 50.47], [4.36, 4.51, 49.56], [1.95, 6.95, 49.5], [2.91, 5.46, 48.56], [0.98, 3.56, 48.56], [0.58, 5.92, 47.8], [3.3, 3.1, 47.8], [1.95, 4.51, 46.84], [4.36, 6.95, 46.84], [0.58, 3.11, 45.89], [3.31, 5.92, 45.89], [2.91, 3.56, 45.14], [0.98, 5.47, 45.14], [1.95, 6.96, 44.19], [4.36, 4.52, 44.14], [0.49, 3.02, 43.19], [3.39, 6.0, 43.18], [3.0, 3.48, 42.44], [0.89, 5.54, 42.44], [4.36, 6.95, 41.48], [1.95, 4.51, 41.48], [3.0, 5.55, 40.53], [0.89, 3.48, 40.53], [0.5, 6.0, 39.79], [3.39, 3.03, 39.79], [4.36, 4.52, 38.83], [1.95, 6.96, 38.78], [2.92, 5.49, 37.83], [0.98, 3.57, 37.87], [0.6, 5.96, 37.12], [3.25, 3.06, 37.14], [1.93, 4.5, 36.12], [4.37, 6.94, 36.14], [0.37, 3.39, 35.33], [3.33, 5.89, 35.19], [2.8, 3.46, 34.47], [0.98, 5.59, 34.5], [1.86, 6.94, 33.39], [4.27, 4.56, 33.6], [0.74, 3.26, 32.79], [3.52, 6.32, 32.51]], "relaxed_positions_A": [[0.42, 8.37, 7.34], [4.3, 9.17, 7.7], [2.98, 6.19, 7.9], [2.46, 1.63, 8.89], [2.43, 7.95, 8.76], [2.33, 4.99, 9.3], [1.44, 3.27, 9.68], [1.4, 6.55, 9.95], [1.54, 9.76, 9.76], [3.93, 4.83, 10.39], [3.86, 8.11, 10.36], [3.96, 1.64, 10.33], [4.79, 6.55, 11.4], [0.04, 3.24, 11.38], [0.01, 9.74, 11.28], [0.98, 1.6, 12.2], [0.89, 8.17, 12.31], [1.0, 4.88, 12.25], [3.35, 0.0, 12.78], [3.3, 6.48, 12.83], [3.34, 3.26, 12.81], [2.41, 1.63, 13.77], [2.41, 8.14, 13.77], [2.41, 4.88, 13.77], [1.49, 3.27, 14.7], [1.49, 6.49, 14.7], [1.46, 0.0, 14.73], [3.87, 4.88, 15.23], [3.9, 8.15, 15.26], [3.9, 1.61, 15.26], [0.0, 6.51, 16.19], [0.0, 3.25, 16.19], [0.0, 0.0, 16.19], [0.93, 1.61, 17.11], [0.93, 8.15, 17.11], [0.95, 4.88, 17.14], [3.37, 0.0, 17.65], [3.34, 6.49, 17.67], [3.34, 3.27, 17.67], [2.41, 1.63, 18.6], [2.41, 8.14, 18.6], [2.41, 4.88, 18.6], [1.49, 3.27, 19.53], [1.49, 6.49, 19.53], [1.46, 0.0, 19.56], [3.87, 4.88, 20.06], [3.9, 8.15, 20.09], [3.9, 1.61, 20.09], [0.0, 6.51, 21.01], [0.0, 3.25, 21.01], [0.0, 0.0, 21.01], [0.93, 1.61, 21.94], [0.93, 8.15, 21.94], [0.95, 4.88, 21.97], [3.37, 0.0, 22.47], [3.34, 6.49, 22.5], [3.34, 3.27, 22.5], [2.41, 1.63, 23.43], [2.41, 8.14, 23.43], [2.41, 4.88, 23.43], [1.49, 3.27, 24.35], [1.49, 6.49, 24.35], [1.46, 0.0, 24.38], [3.87, 4.88, 24.88], [3.9, 8.15, 24.91], [3.9, 1.61, 24.91], [0.0, 6.51, 25.84], [0.0, 3.25, 25.84], [0.0, 0.0, 25.84], [0.94, 1.62, 26.78], [0.93, 8.14, 26.74], [0.96, 4.9, 26.8], [3.38, 9.77, 27.3], [3.39, 6.51, 27.38], [3.31, 3.28, 27.29], [2.4, 1.65, 28.28], [2.41, 8.15, 28.2], [2.44, 4.91, 28.29], [1.51, 3.34, 29.18], [1.54, 6.6, 29.28], [1.44, 9.71, 29.14], [4.05, 4.87, 29.67], [3.83, 8.22, 29.87], [3.97, 1.61, 29.6], [4.71, 6.55, 30.64], [0.09, 3.13, 30.72], [0.0, 0.06, 30.59], [1.25, 1.46, 31.23], [1.0, 5.44, 31.85], [3.26, 3.51, 31.9], [3.06, 8.25, 53.13], [0.82, 0.79, 53.13], [4.36, 2.07, 52.16], [1.94, 9.4, 52.37], [3.0, 0.67, 51.38], [0.89, 8.37, 51.38], [0.49, 1.13, 50.46], [3.4, 7.9, 50.46], [4.36, 9.4, 49.55], [1.94, 2.07, 49.49], [2.91, 0.58, 48.56], [0.98, 8.44, 48.55], [0.58, 1.04, 47.79], [3.3, 7.98, 47.79], [1.94, 9.39, 46.83], [4.36, 2.07, 46.84], [0.58, 7.99, 45.88], [3.31, 1.04, 45.88], [2.91, 8.44, 45.14], [0.98, 0.59, 45.14], [1.95, 2.07, 44.18], [4.36, 9.4, 44.13], [0.49, 7.9, 43.18], [3.39, 1.11, 43.17], [2.99, 8.36, 42.43], [0.89, 0.66, 42.43], [4.36, 2.07, 41.48], [1.94, 9.4, 41.48], [2.99, 0.67, 40.52], [0.89, 8.36, 40.52], [0.5, 1.12, 39.78], [3.39, 7.91, 39.78], [4.36, 9.4, 38.82], [1.94, 2.07, 38.77], [2.95, 0.6, 37.79], [1.0, 8.48, 37.81], [0.65, 1.1, 37.03], [3.32, 8.01, 37.03], [2.0, 9.45, 36.09], [4.36, 2.12, 36.13], [0.56, 8.04, 35.16], [3.5, 0.95, 35.12], [2.87, 8.42, 34.35], [1.16, 0.73, 34.33], [2.27, 1.97, 33.05], [4.5, 9.37, 33.63], [0.71, 8.23, 32.17], [3.59, 0.6, 32.22], [3.06, 3.37, 53.13], [0.82, 5.67, 53.13], [4.36, 6.96, 52.16], [1.94, 4.52, 52.37], [3.0, 5.55, 51.38], [0.89, 3.49, 51.38], [0.49, 6.01, 50.46], [3.4, 3.02, 50.46], [4.36, 4.52, 49.55], [1.94, 6.96, 49.49], [2.91, 5.46, 48.56], [0.98, 3.56, 48.55], [0.58, 5.92, 47.79], [3.3, 3.1, 47.79], [1.94, 4.51, 46.83], [4.36, 6.95, 46.84], [0.58, 3.11, 45.88], [3.31, 5.92, 45.88], [2.91, 3.56, 45.14], [0.98, 5.47, 45.14], [1.95, 6.96, 44.18], [4.36, 4.52, 44.13], [0.49, 3.02, 43.18], [3.39, 6.0, 43.17], [2.99, 3.48, 42.43], [0.89, 5.54, 42.43], [4.36, 6.95, 41.48], [1.94, 4.51, 41.48], [2.99, 5.55, 40.52], [0.89, 3.48, 40.52], [0.5, 6.0, 39.78], [3.39, 3.03, 39.78], [4.36, 4.52, 38.82], [1.94, 6.96, 38.77], [2.93, 5.49, 37.81], [0.98, 3.58, 37.86], [0.61, 5.95, 37.09], [3.25, 3.06, 37.11], [1.93, 4.49, 36.12], [4.37, 6.94, 36.13], [0.37, 3.39, 35.32], [3.34, 5.89, 35.16], [2.81, 3.44, 34.45], [0.99, 5.58, 34.47], [1.87, 6.94, 33.39], [4.27, 4.55, 33.59], [0.71, 3.21, 32.81], [3.51, 6.32, 32.48]], "largest_force_eV_per_A": 0.023}, "notes_on_the_results": {"warnings": ["The slab of Bi₂MgO₆ carries a field, by which its levels are put 0.23 eV higher at the interface than in its middle. The values are less sure for that.", "Bi₂MgO₆'s bare levels, and so the dipole, are those of its partly filled plane, and may be far from a real surface's. So may the line-up, where the crystals hardly bond.", "In the slab of Zr₃GeO₈, the elements' potentials have shifted from the bulk's by amounts that differ by 0.39 eV, and their mean places its edges.", "In r²SCAN's narrower gaps the two crystals' bands overlap, so charge that passes between them may make the offsets too small."]}, "run_times": ["structure search with the learned potential PET-MAD and D3 (186 atoms): 726 s on 16 vCPUs (AMD EPYC).", "r²SCAN+rVV10 potentials and edges of a bulk crystal in our DFT code, 2 runs (12 to 18 atoms): 6 to 9 s each on 16 vCPUs (AMD EPYC, Intel Xeon).", "HSE06 band edges of a bulk crystal in our DFT code, 2 runs (12 to 18 atoms): 12 to 13 s each on 16 vCPUs (AMD EPYC).", "r²SCAN+rVV10 relaxation of a slab in our DFT code, 7 runs (90 to 186 atoms): 55 to 844 s each on 16 vCPUs (AMD EPYC, Intel Xeon).", "r²SCAN+rVV10 single point of a slab in our DFT code, 7 runs (90 to 186 atoms): 55 to 284 s each on 16 vCPUs (Intel Xeon)."]}